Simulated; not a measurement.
{"formula": "Ra2As6O11", "space_group": "P1", "property": "orbital make-up of the electronic states", "method": {"name": "r²SCAN, with Löwdin's projections of the states", "program": "our DFT code", "known_error": "In our tests on 61 crystals, our DFT code and VASP agreed within 0.05 eV on a centre and 1 point on a share nine times in ten, but another choice of orbitals often changes a share by 10 to 60% of itself, and typically moves a centre by 0.1 eV, or by 0.3 for an early metal's d and 0.7 for a metal's p."}, "notes": ["Our DFT code projects the states on free atoms' orbitals, made orthogonal by Löwdin's method, and our own script averages over energy, so counts and shares are approximate.", "A shell's centre is the mean energy of the middle 80% of its filled states, over all its element's atoms, and its marks are the means around their 10% and 90% points. Its count includes its share of the bonds, so a formally empty shell has one too.", "What a shell has below the lowest energy that is counted, as in the 2s bands of N, O and F, is left out, so its count can be short.", "Energies are from the valence-band top, and states are counted down to −12 eV, or −17 for As 4s. A shell may have gaps between its marks, so its centre is a mean and needn't be a level. Weight in a distant band can pull a mark far out, and the centre too.", "The shares of the highest filled and the lowest empty state are means over any states that are degenerate with them. Those within 0.3 eV can differ, since a flatter band nearby can outweigh that state.", "The rest of the states lies in shells that aren't named, such as most elements' outer s, or in no orbital, as between the atoms. Most metals' empty p shells aren't projected on, so their neighbours' counts and shares take in part of that weight.", "The empty d shell of Ra is projected on for the shares, and not for the counts.", "The d shell of Ra is wide enough to take in part of the neighbours' states, so its weight in the filled states can be too high.", "The values leave out spin–orbit coupling.", "The remaining notes are on the crystal's structure and ground state.", "Nearly all the compounds of Ra from which the hull is built are copies of like elements' compounds, so a missing competing phase is likelier than usual.", "The gap in r²SCAN is typically 20 to 30% too narrow, by our tests."], "structure": {"cell": {"a": 5.29, "b": 7.305, "c": 9.191, "alpha": 71.17, "beta": 87.13, "gamma": 83.71}, "sites": [["Ra", "1a", 0, 0, 0], ["Ra", "1a", 0.4625, 0.6145, 0.8572], ["As", "1a", 0.0327, 0.8855, 0.538], ["As", "1a", 0.4869, 0.7135, 0.3434], ["As", "1a", 0.4891, 0.1847, 0.2619], ["As", "1a", 0.505, 0.1652, 0.6968], ["As", "1a", 0.9591, 0.4397, 0.181], ["As", "1a", 0.9798, 0.4239, 0.6089], ["O", "1a", 0.0953, 0.9556, 0.6894], ["O", "1a", 0.2299, 0.282, 0.1297], ["O", "1a", 0.2359, 0.3262, 0.7438], ["O", "1a", 0.2341, 0.6963, 0.2459], ["O", "1a", 0.3541, 0.7749, 0.5113], ["O", "1a", 0.5201, 0.99, 0.8702], ["O", "1a", 0.5575, 0.9622, 0.2222], ["O", "1a", 0.7195, 0.3012, 0.1235], ["O", "1a", 0.7362, 0.3179, 0.7433], ["O", "1a", 0.9189, 0.6472, 0.6521], ["O", "1a", 0.9453, 0.6194, 0.0101]], "relaxed_in": "r²SCAN", "starting_structure": "a guess, made by putting other elements into another crystal's structure, with its cell estimated from like compounds, by learned potentials and a fit to DFT's volumes"}, "values": {"filled_shells": {"As 4s": {"electrons_per_atom": 1.3, "centre_eV": -7.01, "lower_mark_eV": -10.9, "upper_mark_eV": -0.6}, "As 4p": {"electrons_per_atom": 1.8, "centre_eV": -3.85, "lower_mark_eV": -6.7, "upper_mark_eV": -0.7}, "O 2p": {"electrons_per_atom": 5.0, "centre_eV": -3.05, "lower_mark_eV": -7.3, "upper_mark_eV": -0.8}}, "shares_within_0.3_eV_of_the_valence_band_top_percent": {"O 2p": 62, "As 4p": 18, "As 4s": 15, "Ra 6d": 2, "the rest": 3}, "shares_within_0.3_eV_of_the_conduction_band_bottom_percent": {"As 4p": 56, "O 2p": 21, "Ra 6d": 4, "As 4s": 3, "the rest": 17}, "shares_of_the_highest_filled_state_percent": {"O 2p": 62, "As 4p": 18, "As 4s": 15, "Ra 6d": 2, "the rest": 3}, "shares_of_the_lowest_empty_state_percent": {"As 4p": 57, "O 2p": 19, "Ra 6d": 5, "As 4s": 3, "the rest": 16}}, "ground_state": {"method": "r²SCAN", "program": "our DFT code", "energy_above_hull_meV_per_atom": 0, "magnetic_order": "none"}, "run_times": {"this_property": ["Our DFT code, r²SCAN single point with density of states, 2 runs (19 atoms, 60 k-points, 616-point k-mesh for the density of states): 4.2 to 4.5 min each on 16 vCPUs (Intel Xeon).", "Of these, the runs added for the analysis of the shells (methods run: r²SCAN) used 72 vCPU-minutes.", "Of these, the runs added for the analysis of the band edges (methods run: r²SCAN) used 66 vCPU-minutes.", "A calculation may also rest on runs that weren't added for it."]}}